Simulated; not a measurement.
{"series": "Competing phases: perovskite ATiO₃ with 4 Zr for Ti in 8 formula units, with its cations in a quasi-random order, stress-free", "what_changes": "A", "about": "These values are gathered from the members' own records, and the series may have further members that aren't given here. A pair of members is compared in the methods that have both. The methods disagree on it if two put it in opposite orders, each by more than any stated margin, and it's otherwise too close to tell if one is within that margin. Signs are counted likewise. A percentage is null where the mean size is within the margin. Agreement between methods doesn't show that they're right.", "quantities": [{"quantity": "its energy over the compounds into which it could split, in meV per formula unit", "methods_and_checks": ["DFT in VASP at 0 K, in small ordered cells, from structures that the learned potential PET-MAD proposed. Each functional has its own relaxations, but for HSE06, which is on the r²SCAN+rVV10 structures. For such cells it has no check against measurements. A doped cell is one arrangement in one shape of cell, either of which can decide the sign of a change."], "members": [{"member": "Ba", "note": "As the cell repeats, its added Zr atoms form an endless network of sites under 4 Å apart.", "r²SCAN+rVV10": 34.8, "PBEsol": 39.4, "LDA": 51.1, "HSE06": 27.4}, {"member": "Ca", "note": "As the cell repeats, its added Zr atoms form an endless network of sites under 4 Å apart.", "r²SCAN+rVV10": 91.4, "PBEsol": 81.5, "LDA": 93.6, "HSE06": 84.9}, {"member": "Pb", "note": "As the cell repeats, its added Zr atoms form an endless network of sites under 4 Å apart.", "r²SCAN+rVV10": 62.5, "PBEsol": 59.2, "LDA": 60.6, "HSE06": 73.0}, {"member": "Sr", "note": "As the cell repeats, its added Zr atoms form an endless network of sites under 4 Å apart.", "r²SCAN+rVV10": 93.1, "PBEsol": 86.5, "LDA": 99.7, "HSE06": 88.6}], "agreement": {"margin": 1.5, "all methods": {"on_each_member's_sign": {"agree": 4, "disagree": 0}, "on_each_pair's_order": {"agree": 6, "disagree": 0}}, "PBEsol against r²SCAN+rVV10": {"on_each_member's_sign": {"agree": 4, "disagree": 0}, "on_each_pair's_order": {"agree": 6, "disagree": 0}, "mean_difference": -3.8, "mean_absolute_difference_as_percent_of_the_mean_size": 8.7, "mean_absolute_difference_in_changes_between_members_as_percent_of_their_mean_size": 23.0}, "LDA against r²SCAN+rVV10": {"on_each_member's_sign": {"agree": 4, "disagree": 0}, "on_each_pair's_order": {"agree": 6, "disagree": 0}, "mean_difference": 5.8, "mean_absolute_difference_as_percent_of_the_mean_size": 9.6, "mean_absolute_difference_in_changes_between_members_as_percent_of_their_mean_size": 28.9}, "HSE06 against r²SCAN+rVV10": {"on_each_member's_sign": {"agree": 4, "disagree": 0}, "on_each_pair's_order": {"agree": 6, "disagree": 0}, "mean_difference": -1.97, "mean_absolute_difference_as_percent_of_the_mean_size": 10.3, "mean_absolute_difference_in_changes_between_members_as_percent_of_their_mean_size": 27.3}}}]}